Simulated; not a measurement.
{"material": "R-3m RbLaO₂(0001) on R3m MoS₂(0001)", "family": "junctions of semiconductors and insulators", "design": {"substrate": "MoS2 R3m", "film": "RbLaO2", "fit": 1}, "method": "One abrupt interface between two stoichiometric slabs in vacuum, at 0 K, with the film strained to the substrate. Indices are on the axes of each space group's standard setting. Each crystal was relaxed beforehand in r²SCAN+rVV10 in VASP. The learned potential PET-MAD ranked its faces and endings, and with D3 chose the arrangement, and but for magnetic metals and some other magnets set the film's thinning and inner displacements and each slab's far face, which DFT holds as they are. r²SCAN+rVV10 in our DFT code (PAW, 480 eV, dipole correction) relaxed up to 6 Å on each side of the interface, and the same atoms of each slab alone, for up to three pairs of endings. The values are those of the pair with the highest work of separation less the cost of its two cuts, which is the potential's less what the bare slabs gain in DFT. Band edges are those of the unstrained bulk crystals in HSE06, plus any spin–orbit shift from r²SCAN in VASP, lined up by the atoms' potentials in each slab's middle, and followed to the interface along any field there.", "check_against_measurements": {"summary": "The valence offsets were compared with published measurements on 103 pairs, whatever face was measured, and the conduction offsets on 40, many of them derived from measured gaps. They were 0.91 and 0.93 eV off (root mean square). Half of the valence offsets were within 0.38 eV, but 19 missed by over 1 eV, and the worst by 3.9 eV. Sorted afterwards, those with a face that is said to be made neutral by a partly filled plane, or with a warning of a field, did no better than predicting no change, and those with a gap of over 6 eV were about 1.2 eV off. The work and the dipole are unchecked. About a fifth of the library was added after this comparison: most of its magnets, ordered alloys and semimetals, every crystal of over 24 atoms, and those with Pr, Nd or a noble gas.", "properties": {"valence offset": {"bar": "missed, with a mean error in a change of 0.92 eV, against a bar of 0.35 and 1.76 for predicting no change", "least_change_taken_as_resolved": "0.95 eV"}, "conduction offset": {"bar": "missed, with a mean error in a change of 0.70 eV, against a bar of 0.35 and 1.42 for predicting no change", "least_change_taken_as_resolved": "0.95 eV"}}}, "known_limit": "Our DFT code often warns that a k-mesh, which is shifted off Γ, lacks the crystal's symmetry. For 107 bulk crystals with that warning, the HSE06 gaps were within 0.1 eV of VASP's. Its effect on the slabs is untested.", "warnings": ["Nothing tests how far the two crystals would react in time, or whether this interface could be grown. Other faces, endings or oxygen contents can give very different values."], "caution": "Some of these results are doubtful; see the notes after them.", "substrate": {"formula": "MoS2", "space_group": "R3m", "lattice_lengths_A": [3.178, 3.178, 18.608], "face": "(0001)", "cells_in_the_ending": 1, "outer_planes_before_relaxing": "S, Mo at 1.6 Å", "on_the_relaxed_bare_face": "each element's outermost atom lies at a depth of 0.0 Å for S and 1.6 Å for Mo", "hse06_gap_eV": 1.41, "r2scan_rvv10_gap_without_spin_orbit_coupling_eV": 1.02, "spin_orbit_coupling_included": true, "bare_ionisation_energy_eV": 5.74, "bare_electron_affinity_eV": 4.33}, "film": {"formula": "RbLaO2", "space_group": "R-3m", "lattice_lengths_A": [3.722, 3.722, 19.47], "face": "(0001)", "cells_in_the_ending": 2, "outer_planes_before_relaxing": "Rb, O₂ at 2.1 Å", "on_the_relaxed_bare_face": "each element's outermost atom lies at a depth of 0.0 Å for Rb, 1.7 Å for O and 2.8 Å for La", "note": "The lattice lengths are the unstrained crystal's, and the bare levels the strained film's.", "hse06_gap_eV": 4.75, "r2scan_rvv10_gap_without_spin_orbit_coupling_eV": 3.78, "spin_orbit_coupling_included": true, "bare_ionisation_energy_eV": 2.39, "bare_electron_affinity_eV": -2.35}, "fit": "6 cells of RbLaO₂(0001) on 8 of MoS₂(0001), with [1-100] along [1-210], in 70.0 Å² and 168 atoms; the film is strained by −1.4% and −1.4% in the plane and +1.1% along its normal", "values": {"valence_offset_eV": 0.45, "conduction_offset_eV": 3.79, "work_of_separation_J_per_m2": 0.32, "shortest_distance_across_A": 3.33, "interface_dipole_eV": -2.89, "alignment": "staggered (type II), with the lower conduction edge in MoS₂ and the higher valence edge in RbLaO₂"}, "standard_errors": {}, "definitions": {"valence_offset_eV": "The film's valence edge less the substrate's.", "conduction_offset_eV": "The film's conduction edge less the substrate's.", "work_of_separation_J_per_m2": "The energy to part the interface into two relaxed slabs, with the film still strained.", "shortest_distance_across_A": "The shortest distance between an atom of the substrate and one of the film.", "interface_dipole_eV": "How far joining raises the film's levels against the substrate's, from where a common vacuum level puts them."}, "search": ["the learned potential PET-MAD, with D3's dispersion, relaxed 32 placings, and has a work of separation of 0.72 J/m² for this one", "MoS₂ ends, before relaxing and in one cell of its face, in S, Mo at 1.6 Å", "RbLaO₂(0001) is made neutral by a partly filled outer plane, and ends, before relaxing and in 2 cells of its face, in Rb, O₂ at 2.1 Å"], "other_endings": [], "bonding": "shortest distance across 3.33 Å (Rb–S, the film's atom first); contacts within 1.17 times their covalent radii and 0.7 Å of both atoms' shortest: Rb–S 5.7 per nm² at 3.33–3.62 Å", "structure": {"cell_A": [[6.355, 0.0, 0.0], [0.0, 11.007, 0.0], [0.0, 0.0, 57.6]], "symbols": "S Mo S S Mo S S Mo S S Mo S S Mo S S Mo S S Mo S S Mo S S Mo S S Mo S S Mo S S Mo S S Mo S S Mo S S Mo S S Mo S S Mo S S Mo S S Mo S S Mo S S Mo S S Mo S S Mo S S Mo S S Mo S S Mo S S Mo S S Mo S S Mo S S Mo S S Mo S S Mo S Rb O O La La O O Rb Rb O O La La O O Rb Rb O O La La O O Rb Rb O O La La O O Rb Rb O O La La O O Rb Rb O O La La O O Rb Rb O O La La O O Rb Rb O O La La O O Rb Rb O O La La O O Rb", "substrate_atoms": 96, "positions_from_the_learned_potential_A": [[1.59, 0.93, 6.84], [1.59, 2.76, 8.4], [1.59, 0.93, 9.95], [-0.0, 0.0, 12.99], [6.36, 1.83, 14.54], [0.0, 0.0, 16.1], [-0.0, 1.83, 19.19], [1.59, 0.92, 20.74], [0.0, 1.83, 22.3], [1.58, 0.91, 25.33], [1.58, 2.74, 26.89], [1.58, 0.89, 28.43], [4.76, 0.93, 6.84], [4.76, 2.76, 8.4], [4.76, 0.93, 9.95], [3.18, 0.0, 12.99], [3.18, 1.83, 14.54], [3.18, 0.0, 16.1], [3.18, 1.83, 19.19], [4.77, 0.92, 20.74], [3.18, 1.83, 22.3], [4.77, 0.91, 25.33], [4.76, 2.74, 26.9], [4.76, 0.9, 28.44], [3.18, 3.68, 6.84], [3.18, 5.51, 8.4], [3.18, 3.68, 9.95], [1.59, 2.75, 12.99], [1.59, 4.59, 14.54], [1.59, 2.75, 16.1], [1.59, 4.59, 19.19], [3.18, 3.67, 20.74], [1.59, 4.59, 22.3], [3.17, 3.65, 25.33], [3.18, 5.49, 26.88], [3.17, 3.67, 28.44], [1.59, 6.43, 6.84], [1.59, 8.26, 8.4], [1.59, 6.43, 9.95], [-0.0, 5.5, 12.99], [6.36, 7.34, 14.54], [0.0, 5.5, 16.1], [-0.0, 7.34, 19.19], [1.59, 6.42, 20.74], [0.0, 7.34, 22.3], [1.58, 6.4, 25.32], [1.58, 8.25, 26.87], [1.57, 6.42, 28.4], [6.35, 3.68, 6.84], [6.35, 5.51, 8.4], [6.35, 3.68, 9.95], [4.77, 2.75, 12.99], [4.77, 4.59, 14.54], [4.77, 2.75, 16.1], [4.77, 4.59, 19.19], [6.36, 3.67, 20.74], [4.77, 4.59, 22.3], [6.35, 3.66, 25.34], [6.34, 5.49, 26.88], [6.35, 3.67, 28.44], [4.76, 6.43, 6.84], [4.76, 8.26, 8.4], [4.76, 6.43, 9.95], [3.18, 5.5, 12.99], [3.18, 7.34, 14.54], [3.18, 5.5, 16.1], [3.18, 7.34, 19.19], [4.77, 6.42, 20.74], [3.18, 7.34, 22.3], [4.76, 6.41, 25.32], [4.77, 8.24, 26.87], [4.77, 6.42, 28.43], [3.18, 9.18, 6.84], [3.18, 0.01, 8.4], [3.18, 9.18, 9.95], [1.59, 8.26, 12.99], [1.59, 10.09, 14.54], [1.59, 8.26, 16.1], [1.59, 10.09, 19.19], [3.18, 9.17, 20.74], [1.59, 10.09, 22.3], [3.18, 9.16, 25.32], [3.18, 10.99, 26.88], [3.19, 9.15, 28.41], [6.35, 9.18, 6.84], [6.35, 0.01, 8.4], [6.35, 9.18, 9.95], [4.77, 8.26, 12.99], [4.77, 10.09, 14.54], [4.77, 8.26, 16.1], [4.77, 10.09, 19.19], [6.36, 9.17, 20.74], [4.77, 10.09, 22.3], [6.35, 9.17, 25.32], [6.35, 10.99, 26.89], [6.35, 9.16, 28.43], [2.58, 2.2, 50.76], [4.42, 2.19, 48.78], [1.43, 4.03, 48.97], [0.24, 2.19, 47.83], [3.44, 4.03, 47.59], [2.32, 2.19, 46.43], [5.62, 4.03, 46.51], [1.31, 4.03, 44.45], [4.49, 2.2, 44.45], [3.43, 4.03, 42.39], [0.25, 2.2, 42.39], [5.55, 4.03, 41.17], [2.37, 2.2, 41.17], [1.31, 4.03, 39.95], [4.49, 2.2, 39.95], [0.25, 2.2, 37.89], [3.43, 4.03, 37.89], [2.41, 2.2, 35.98], [5.49, 4.04, 35.9], [4.49, 2.2, 34.54], [1.3, 4.03, 34.76], [0.32, 2.2, 33.62], [3.33, 4.03, 33.48], [2.19, 2.21, 31.52], [2.58, 5.87, 50.76], [4.42, 5.86, 48.78], [1.43, 7.7, 48.97], [0.24, 5.86, 47.83], [3.44, 7.7, 47.59], [2.32, 5.86, 46.43], [5.62, 7.7, 46.51], [1.31, 7.7, 44.45], [4.49, 5.87, 44.45], [3.43, 7.7, 42.39], [0.25, 5.87, 42.39], [5.55, 7.7, 41.17], [2.37, 5.87, 41.17], [1.31, 7.7, 39.95], [4.49, 5.87, 39.95], [0.25, 5.87, 37.89], [3.43, 7.7, 37.89], [2.41, 5.87, 35.98], [5.49, 7.7, 35.89], [4.5, 5.87, 34.56], [1.3, 7.7, 34.76], [0.32, 5.87, 33.62], [3.32, 7.7, 33.47], [2.29, 5.85, 31.56], [2.58, 9.54, 50.76], [4.42, 9.53, 48.78], [1.43, 0.36, 48.97], [0.24, 9.53, 47.83], [3.44, 0.36, 47.59], [2.32, 9.53, 46.43], [5.62, 0.36, 46.51], [1.31, 0.36, 44.45], [4.49, 9.54, 44.45], [3.43, 0.36, 42.39], [0.25, 9.54, 42.39], [5.55, 0.36, 41.17], [2.37, 9.54, 41.17], [1.31, 0.36, 39.95], [4.49, 9.54, 39.95], [0.25, 9.54, 37.89], [3.43, 0.36, 37.89], [2.4, 9.54, 35.98], [5.48, 0.37, 35.9], [4.48, 9.54, 34.53], [1.3, 0.37, 34.77], [0.3, 9.54, 33.63], [3.31, 0.37, 33.46], [2.06, 9.57, 31.54]], "relaxed_positions_A": [[1.59, 0.93, 6.84], [1.59, 2.76, 8.4], [1.59, 0.93, 9.95], [0.0, 0.0, 12.99], [6.36, 1.83, 14.54], [0.0, 0.0, 16.1], [0.0, 1.83, 19.19], [1.59, 0.92, 20.74], [0.0, 1.83, 22.3], [1.58, 0.91, 25.36], [1.58, 2.74, 26.92], [1.58, 0.89, 28.45], [4.76, 0.93, 6.84], [4.76, 2.76, 8.4], [4.76, 0.93, 9.95], [3.18, 0.0, 12.99], [3.18, 1.83, 14.54], [3.18, 0.0, 16.1], [3.18, 1.83, 19.19], [4.77, 0.92, 20.74], [3.18, 1.83, 22.3], [4.76, 0.91, 25.36], [4.76, 2.74, 26.92], [4.76, 0.9, 28.47], [3.18, 3.68, 6.84], [3.18, 5.51, 8.4], [3.18, 3.68, 9.95], [1.59, 2.75, 12.99], [1.59, 4.59, 14.54], [1.59, 2.75, 16.1], [1.59, 4.59, 19.19], [3.18, 3.67, 20.74], [1.59, 4.59, 22.3], [3.17, 3.65, 25.36], [3.17, 5.49, 26.9], [3.17, 3.67, 28.47], [1.59, 6.43, 6.84], [1.59, 8.26, 8.4], [1.59, 6.43, 9.95], [0.0, 5.5, 12.99], [6.36, 7.34, 14.54], [0.0, 5.5, 16.1], [0.0, 7.34, 19.19], [1.59, 6.42, 20.74], [0.0, 7.34, 22.3], [1.58, 6.41, 25.35], [1.58, 8.25, 26.89], [1.58, 6.42, 28.43], [6.35, 3.68, 6.84], [6.35, 5.51, 8.4], [6.35, 3.68, 9.95], [4.77, 2.75, 12.99], [4.77, 4.59, 14.54], [4.77, 2.75, 16.1], [4.77, 4.59, 19.19], [6.36, 3.67, 20.74], [4.77, 4.59, 22.3], [6.35, 3.65, 25.36], [6.34, 5.49, 26.9], [6.35, 3.66, 28.47], [4.76, 6.43, 6.84], [4.76, 8.26, 8.4], [4.76, 6.43, 9.95], [3.18, 5.5, 12.99], [3.18, 7.34, 14.54], [3.18, 5.5, 16.1], [3.18, 7.34, 19.19], [4.77, 6.42, 20.74], [3.18, 7.34, 22.3], [4.76, 6.4, 25.35], [4.77, 8.24, 26.89], [4.76, 6.41, 28.46], [3.18, 9.18, 6.84], [3.18, 0.01, 8.4], [3.18, 9.18, 9.95], [1.59, 8.26, 12.99], [1.59, 10.09, 14.54], [1.59, 8.26, 16.1], [1.59, 10.09, 19.19], [3.18, 9.17, 20.74], [1.59, 10.09, 22.3], [3.18, 9.17, 25.34], [3.18, 11.0, 26.9], [3.18, 9.15, 28.43], [6.35, 9.18, 6.84], [6.35, 0.01, 8.4], [6.35, 9.18, 9.95], [4.77, 8.26, 12.99], [4.77, 10.09, 14.54], [4.77, 8.26, 16.1], [4.77, 10.09, 19.19], [6.36, 9.17, 20.74], [4.77, 10.09, 22.3], [6.35, 9.17, 25.34], [6.34, 10.99, 26.91], [6.35, 9.16, 28.45], [2.58, 2.2, 50.82], [4.42, 2.2, 48.85], [1.43, 4.03, 49.04], [0.25, 2.2, 47.9], [3.44, 4.03, 47.65], [2.32, 2.2, 46.49], [5.62, 4.03, 46.58], [1.31, 4.04, 44.51], [4.49, 2.2, 44.51], [3.43, 4.04, 42.45], [0.25, 2.2, 42.45], [5.55, 4.04, 41.23], [2.37, 2.2, 41.23], [1.31, 4.04, 40.02], [4.49, 2.2, 40.02], [0.25, 2.2, 37.95], [3.43, 4.04, 37.95], [2.43, 2.2, 35.96], [5.48, 4.04, 35.86], [4.5, 2.2, 34.54], [1.31, 4.04, 34.8], [0.34, 2.2, 33.62], [3.31, 4.03, 33.44], [2.16, 2.22, 31.62], [2.58, 5.87, 50.82], [4.42, 5.86, 48.85], [1.43, 7.7, 49.04], [0.25, 5.87, 47.9], [3.44, 7.7, 47.65], [2.32, 5.87, 46.49], [5.62, 7.7, 46.58], [1.31, 7.71, 44.51], [4.49, 5.87, 44.51], [3.43, 7.71, 42.45], [0.25, 5.87, 42.45], [5.55, 7.71, 41.23], [2.37, 5.87, 41.23], [1.31, 7.71, 40.02], [4.49, 5.87, 40.02], [0.25, 5.87, 37.95], [3.43, 7.71, 37.95], [2.43, 5.87, 35.96], [5.47, 7.7, 35.86], [4.5, 5.87, 34.55], [1.3, 7.7, 34.81], [0.35, 5.87, 33.61], [3.3, 7.71, 33.43], [2.26, 5.86, 31.65], [2.58, 9.54, 50.82], [4.42, 9.53, 48.85], [1.43, 0.36, 49.04], [0.25, 9.54, 47.9], [3.44, 0.36, 47.65], [2.32, 9.54, 46.49], [5.62, 0.36, 46.58], [1.31, 0.37, 44.51], [4.49, 9.54, 44.51], [3.43, 0.37, 42.45], [0.25, 9.54, 42.45], [5.55, 0.37, 41.23], [2.37, 9.54, 41.23], [1.31, 0.37, 40.02], [4.49, 9.54, 40.02], [0.25, 9.54, 37.95], [3.43, 0.37, 37.95], [2.43, 9.54, 35.96], [5.47, 0.37, 35.87], [4.49, 9.54, 34.53], [1.3, 0.37, 34.82], [0.33, 9.54, 33.63], [3.28, 0.37, 33.43], [2.08, 9.56, 31.62]], "largest_force_eV_per_A": 0.036}, "notes_on_the_results": {"warnings": ["Alone, the slab of RbLaO₂ has states deep in its gap, as a face that isn't fully reconstructed does. Its bare levels, the dipole and the work may therefore be far from a real surface's, and so may the line-up where the crystals hardly bond."]}, "run_times": ["structure search with the learned potential PET-MAD and D3 (168 atoms): 202 s on 16 vCPUs (AMD EPYC).", "r²SCAN+rVV10 potentials and edges of a bulk crystal in our DFT code, 2 runs (3 to 4 atoms): 8 to 9 s each on 16 vCPUs (AMD EPYC).", "HSE06 band edges of a bulk crystal in our DFT code, 2 runs (3 to 4 atoms): 8 to 17 s each on 16 vCPUs (AMD EPYC).", "r²SCAN+rVV10 relaxation of a slab in our DFT code, 3 runs (72 to 168 atoms): 39 to 1,287 s each on 16 vCPUs (AMD EPYC, Intel Xeon).", "r²SCAN+rVV10 single point of a slab in our DFT code, 3 runs (72 to 168 atoms): 33 to 469 s each on 16 vCPUs (AMD EPYC, Intel Xeon)."]}